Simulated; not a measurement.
{"reaction": "Si(OCH3)4 + OH → Si(OCH2)(OCH3)3 + H2O", "what": "Abstraction in the gas: OH takes H from C.", "about": "One reaction of two uncharged molecules in the gas. The first is a precursor for atomic layer or chemical vapour deposition, a fragment of one or the product of its earlier exchanges, and the other a co-reactant, etchant, by-product or radical that it may meet. Such reactions run where doses overlap, and are only analogues of those on a surface. The reaction was listed by rule, so the same pair may react faster in another way, and its molecules may never have been made. Each is taken as a monomer, though some, such as BH3 and many of Al's, dimerise. Formulas show which atoms are joined, and no multiple bonds.", "method": {"program": "PySCF 2.15.1, in Gaussian basis sets with density fitting. Elements beyond Kr have scalar-relativistic core potentials, and lighter ones no relativity.", "search": "The learned potential OrbMol-v2 searched each molecule's shapes, conformers and spins. It sought the path from random guesses with the bonds half made, and by drawing the free molecules together, and followed each saddle down on both sides. Isomers of one complex are taken to interconvert freely.", "structures": "The lowest few forms of each molecule and the lowest path's saddles were relaxed in ωB97X-D3(BJ), in def2-TZVP with def2-SVP on C and H. So were that path's intermediates, and the reactants' complex and the deepest one where the potential binds them by over 34 kJ/mol, in one whole spin. That functional also gave the harmonic vibrations (by finite differences), the dipoles, the Mayer bond orders and the Hirshfeld charges, whose free atoms are spherical, spin-restricted Hartree–Fock ones.", "energies": "Single points on those structures in def2-TZVPD, with no counterpoise correction. ωB97M-V is the main method, and each molecule has the spin that is lowest in it. Open shells are unrestricted, and so is a singlet saddle, pair's complex or molecule with a partly filled d shell, where ωB97X-D3(BJ) finds that lower. Those states were tested for stability only in that functional, from which the others start. The d⁰ molecules of Cr, Ru and Os were tested too, unless a doubt says otherwise, but are taken as open shells only where all four functionals prefer that by 8 kJ/mol or more, since exact exchange favours it. Other singlet molecules are restricted and untested. r²SCAN has no exact exchange, and usually puts barriers too low. Spin–orbit coupling is left out, but for the levels of free O, OH and halogen atoms, which are from separate first-order PBE0 runs in our DFT code.", "thermal_terms": "Ideal gases at 1 bar, of rigid rotors with unscaled harmonic vibrations, each in one conformer. The entropy of modes under about 100 cm⁻¹ is damped by Grimme's formula. All the methods share these terms.", "rates": "Transition-state theory from the free reactants over each saddle, with Eckart's tunnelling. That is in series with their meeting, as hard spheres 5 Å across, and with the products' parting, by detailed balance with such a meeting (or for a single product, with its falling apart at kT/h). They're forward rates, in the limit of high pressure, with any complex in a steady state. An error of 10 kJ/mol changes one eightfold at 300 °C. The shared entropies' error can be tenfold too, and isn't in the spread."}, "known_errors": ["Against measurements on small molecules, ωB97M-V missed three of our five marks. Its reaction enthalpies are off by 7 kJ/mol on average (8%) in 27 cases with no transition metal, which passed, and by 20 (24%) in 14 with one, which missed. Its 16 rates of abstraction are off threefold on average, which passed. Its 12 other rates are off twentyfold, and their changes between like cases by 106%, which missed. The worst are its only two of transition metals: Ti(NMe2)4 with NH3 is ten million times too slow, for no known reason, and Fe(CO)4 with H2, which changes spin, 20,000 times too fast. Its 20 activation energies are off by 7 kJ/mol (42%), which missed. In that order CCSD(T), which lacks that Ti case, is off by 6%, 16%, elevenfold, eightfold and 21%. Four more cases have no calculated rate. Nearly all the rates are of silanes and germanes, and none is of Mo, W, Ru, Rh or Ir, nor of an exchange between centres, a silylation, an addition to an oxo or a transfer of O.", "In 47 random cases with a rate, most of them small, a separate search from other random starts gave one over ten times higher in 1 (2%), by 300,000 times, and over ten times lower in 2.", "DFT refines only the potential's lowest saddle for a stage, unless that fails. "], "molecules": {"Si(OCH3)4": {"spin": "singlet", "reacting_bonds": ["C–H 1.10 Å, order 0.97"], "charges_e": ["C -0.02"], "dipole_D": 0.01, "symmetry_number": 2}, "OH": {"spin": "doublet", "dipole_D": 1.75, "symmetry_number": 1}, "Si(OCH2)(OCH3)3": {"spin": "doublet", "dipole_D": 0.92, "symmetry_number": 1}, "H2O": {"spin": "singlet", "reacting_bonds": ["O–H 0.96 Å, order 1.00"], "dipole_D": 2.05, "symmetry_number": 2}}, "reaction_enthalpy_at_298_K_kJ_mol": {"ωB97M-V": -85.5, "PW6B95-D3(BJ)": -86.1, "PBE0-D3(BJ)": -87.7, "r²SCAN-D4": -92.6, "range": "7.1 kJ/mol, 8% of their mean size", "signs": "agree"}, "of_which_zero_point_kJ_mol": -4.2, "reaction_entropy_at_298_K_J_mol_K": 20.9, "ωB97M-V_reaction_free_energy_at_1_bar_kJ_mol": {"100 °C": -93.6, "200 °C": -96.2, "300 °C": -98.9, "400 °C": -101.8}, "paths": [{"whole_spin": "doublet", "tries": 224, "path": "The lowest found. A lower one may exist.", "stages": [{"saddle_between": "the reactants' complex and the products' complex, by descents on the potential, whose saddle is like this one", "imaginary_mode_cm-1": "829i", "enthalpy_over_the_free_reactants_at_298_K_kJ_mol": {"ωB97M-V": -15.4, "PW6B95-D3(BJ)": -24.9, "PBE0-D3(BJ)": -30.8, "r²SCAN-D4": -43.3, "range": "27.9 kJ/mol, 98% of their mean size", "signs": "agree"}, "of_which_zero_point_kJ_mol": -2.7, "entropy_at_298_K_J_mol_K": -136.2, "parting": ["C–H 1.20 Å, order 0.75"], "forming": ["O–H 1.37 Å, order 0.33"], "charge_on_the_first_reactants_atoms_e": 0.14, "spin_on_them": 0.35, "structure_Å": "C 0.00 0.00 0.00; H -1.10 -0.08 0.03; H 0.28 1.06 0.03; H 0.42 -0.51 0.89; O 0.46 -0.61 -1.20; Si 2.05 -0.68 -1.57; O 2.65 0.82 -1.42; C 4.04 1.11 -1.50; H 4.44 0.84 -2.49; H 4.18 2.19 -1.35; H 4.61 0.56 -0.73; O 2.16 -1.27 -3.10; C 1.43 -0.76 -4.18; H 0.28 -1.06 -4.08; H 1.46 0.34 -4.24; H 1.77 -1.23 -5.11; O 2.91 -1.67 -0.61; C 2.73 -3.08 -0.61; H 1.69 -3.35 -0.36; H 3.40 -3.51 0.14; H 2.97 -3.51 -1.60; O -0.99 -1.36 -3.65; H -0.79 -1.16 -2.71"}]}], "rates": {"°C": [100, 200, 300, 400], "log10_rate_constant_cm3_per_molecule_and_s": {"ωB97M-V": [-11.4, -11.6, -11.8, -11.8], "PW6B95-D3(BJ)": [-10.1, -10.6, -10.9, -11.1], "PBE0-D3(BJ)": [-9.5, -10.0, -10.4, -10.7], "r²SCAN-D4": [-9.3, -9.3, -9.5, -9.8], "range": [2.1, 2.3, 2.3, 2.0]}, "ωB97M-V_log10_chance_per_collision": [-2.1, -2.4, -2.6, -2.7], "ωB97M-V_limited_at_300_°C_by": "a saddle", "ωB97M-V_tunnelling_factor_at_the_highest_saddle": [1.0, 1.0, 1.0, 1.0]}, "doubts": ["Some of these results are doubtful; see the notes after them."], "notes_on_the_results": {"doubts": ["Its highest saddle lies below the free reactants in electronic energy, where transition-state theory overstates the rate. No barrier was sought on the way into the complex before it."]}, "run_times": ["search over shapes, conformers and spins, with the learned potential OrbMol-v2, 4 runs (2 to 21 atoms): 9 to 131 s each on 4 vCPUs (AMD EPYC, Intel Xeon).", "ωB97X-D3(BJ) relaxations and vibrations, and single points in four functionals, in PySCF, 2 runs (20 to 21 atoms): 1,217 to 2,767 s each on 8 vCPUs (AMD EPYC).", "ωB97X-D3(BJ) relaxations and vibrations, and single points in four functionals, in PySCF, 2 runs (2 to 3 atoms): 7 to 18 s each on 4 vCPUs (AMD EPYC).", "search for a reaction's path, with the learned potential OrbMol-v2, 2 runs (23 atoms): 507 to 821 s each on 16 vCPUs (AMD EPYC, Intel Xeon).", "ωB97X-D3(BJ) saddle search and vibrations, and single points in four functionals, in PySCF (23 atoms): 2,241 s on 16 vCPUs (AMD EPYC)."]}